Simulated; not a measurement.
{"formula": "Sr6Au5P", "space_group": "Immm", "property": "orbital make-up of the electronic states", "method": {"name": "r²SCAN, with Löwdin's projections of the states", "program": "our DFT code", "known_error": "In our tests on 61 crystals, our DFT code and VASP agreed within 0.05 eV on a centre and 1 point on a share nine times in ten, but another choice of orbitals often changes a share by 10 to 60% of itself, and typically moves a centre by 0.1 eV, or by 0.3 for an early metal's d and 0.7 for a metal's p."}, "notes": ["Our DFT code projects the states on free atoms' orbitals, made orthogonal by Löwdin's method, and our own script averages over energy, so counts and shares are approximate.", "A shell's centre is the mean energy of the middle 80% of its filled states, over all its element's atoms, and its marks are the means around their 10% and 90% points. Its count includes its share of the bonds, so a formally empty shell has one too.", "Energies are from the Fermi level, and states are counted down to −12 eV, or −17 for P 3p. A shell may have gaps between its marks, so its centre is a mean and needn't be a level. Weight in a distant band can pull a mark far out, and the centre too.", "Densities of states are of both spins, and are converged to about 5%, except beside narrow peaks and in dips. Those at the Fermi level are averaged over about 0.1 eV, so beside a steep edge they take in its tail.", "The rest of the states lies in shells that aren't named, such as most elements' outer s, or in no orbital, as between the atoms. Most metals' empty p shells aren't projected on, so their neighbours' counts and shares take in part of that weight.", "The empty d shell of Sr is projected on for the shares, and not for the counts.", "The d shell of Sr is wide enough to take in part of the neighbours' states, so its weight at the Fermi level can be too high.", "These states are calculated without spin–orbit coupling, which would split Au 5d."], "structure": {"cell": {"a": 5.32, "b": 7.594, "c": 16.227}, "sites": [["Sr", "4g", 0, 0.2616, 0], ["Sr", "8l", 0, 0.244, 0.3385], ["Au", "2b", 0, 0.5, 0.5], ["Au", "4i", 0, 0, 0.1659], ["Au", "4j", 0.5, 0, 0.3203], ["P", "2c", 0.5, 0.5, 0]], "relaxed_in": "r²SCAN", "starting_structure": "a guess, made by putting other elements into a known structure and scaling its cell"}, "values": {"filled_shells": {"Au 5d": {"electrons_per_atom": 9.9, "centre_eV": -4.6, "lower_mark_eV": -5.0, "upper_mark_eV": -4.1}, "P 3p": {"electrons_per_atom": 4.9, "centre_eV": -2.04, "lower_mark_eV": -3.4, "upper_mark_eV": -1.2}}, "states_at_the_fermi_level_per_eV_per_atom": 0.47, "mean_states_per_eV_per_atom_in_ranges_from_the_fermi_level": {"−1.5 to 0 eV": 0.26, "−0.3 to 0 eV": 0.47, "0 to 0.3 eV": 0.55, "0 to 1.5 eV": 0.5}, "shares_at_the_fermi_level_percent": {"Sr 4d": 60, "P 3p": 3, "Au 5d": 3, "the rest": 34}, "states_at_the_fermi_level_per_eV_per_atom_of_its_element": {"Sr 4d": 0.57, "Au 5d": 0.032, "P 3p": 0.18}}, "ground_state": {"method": "r²SCAN", "program": "our DFT code", "energy_above_hull_meV_per_atom": 67, "magnetic_order": "none"}, "notes_on_the_results": {"notes": ["Within 1.5 eV of the Fermi level the density of states, per eV and atom and averaged over about 0.1 eV, is highest (0.62) at +0.35 eV. Within 1.5 eV of the Fermi level it is lowest (0.047) at −1.05 eV."]}, "run_times": {"this_property": ["Our DFT code, r²SCAN single point with density of states, 2 runs (12 atoms, 7×7×7 k-mesh, 13×13×13 k-mesh for the density of states): 51 to 56 s each on 16 vCPUs (AMD EPYC).", "Of these, the runs added for the analysis of the shells (methods run: r²SCAN) used 15 vCPU-minutes.", "Of these, the runs added for the analysis of the Fermi level (methods run: r²SCAN) used 14 vCPU-minutes.", "A calculation may also rest on runs that weren't added for it."]}}